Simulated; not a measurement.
{"property": "wetting of a surface by a metal: the energies of its first pseudomorphic layers", "metal": "Zn", "substrate": "Ta(100)", "series": ["Whole layers on Ta(100), by the metal", "Whole layers of Zn, by the substrate"], "slab": "The slab was cut from the bulk crystal, and its lowest 2 atoms are held. Its cell has 10 atoms.", "method": "Plane-wave PAW DFT, with a dipole correction, a 15×15 k-mesh and 0.15 eV of Gaussian smearing, from which the energies are extrapolated to none. r²SCAN+rVV10 (cutoff 450 eV) chose the structures. PBEsol (420 eV), rev-vdW-DF2 (420 eV) and RPBE (420 eV) relaxed those again wherever they give a value, with no wider search. Each of these has its own lattice constant. In the DFT code each final energy had a search for lower electronic states with collinear spins, which doesn't try every magnetic order. There is no spin–orbit, zero-point or thermal term, and no vibrations were calculated. The free atom is in each method's lowest state, which needn't be the real atom's.", "search": "Each layer has one atom in the face's smallest cell. It was relaxed from each deep hollow of the best stack so far. Each method then relaxed the best again from a shifted start with no symmetry, while the other places may be saddles. The buried layer began as the first, with its atom and the substrate's top one swapped. The face's smallest cell allows nothing with a longer period, such as a slightly denser or looser layer, a dislocation, a ripple, or an alloy or antiferromagnetic order within a layer, any of which could lie lower. The clean face is unreconstructed too, which favours wetting where the real one reconstructs.", "definitions": "A layer's energy is the best stack's with it less the best without it, for each atom, over the unstrained bulk metal. If the first is negative, a whole layer is lower than large islands on this bare surface, so the metal wets it in equilibrium. If it's positive, this pseudomorphic layer alone doesn't wet.", "known_errors": "This method missed our own mark against measurements. In r²SCAN+rVV10 the first layer's sign gave the observed growth in 29 of 35 pairs, and wrongly said 'wets' in 1 and 'does not wet' in 5, while guessing that metals alone are wetted gets 29. Most of the latter misses are cobalt's. Real growth needn't be in equilibrium, and no nitride or carbide was among those pairs. On twelve of their own faces, metals' layers, which should be zero, were within 0.04 eV of it (about 1% of their cohesive energies). The smallest cell can hold a layer that isn't stable. Growing a stack layer by layer can miss a lower one. ", "layers'_energies_over_the_bulk_metal_eV": {"layer 1": {"r²SCAN+rVV10": -0.75, "PBEsol": -0.74, "rev-vdW-DF2": -0.75, "RPBE": -0.73}, "layer 2": {"r²SCAN+rVV10": -0.08, "PBEsol": -0.07, "rev-vdW-DF2": -0.09, "RPBE": -0.08}, "layer 3": {"r²SCAN+rVV10": 0.04, "PBEsol": 0.02, "rev-vdW-DF2": -0.02, "RPBE": -0.02}}, "agreement_on_the_sign": {"layer 1": "all 4 methods agree", "layer 2": "all 4 methods agree", "layer 3": "too close to tell, as a value is within 0.04 eV of zero"}, "first_layer's_change_of_the_surface_energy_J_per_m2": {"r²SCAN+rVV10": -1.1, "PBEsol": -1.09, "rev-vdW-DF2": -1.11, "RPBE": -1.05}, "first_layer's_binding_against_free_atoms_eV": {"r²SCAN+rVV10": 2.43, "PBEsol": 2.32, "rev-vdW-DF2": 1.86, "RPBE": 1.47}, "first_layer_buried_under_the_substrate's_top_layer_over_lying_on_it_eV": {"r²SCAN+rVV10": 1.51, "PBEsol": 1.5, "rev-vdW-DF2": 1.52, "RPBE": 1.58}, "free_atom's_unpaired_electrons": {"r²SCAN+rVV10": 0.0, "PBEsol": 0.0, "rev-vdW-DF2": 0.0, "RPBE": 0.0}, "bulk_metal_cohesive_energy_eV": {"r²SCAN+rVV10": 1.69, "PBEsol": 1.58, "rev-vdW-DF2": 1.1, "RPBE": 0.74}, "in_r²SCAN+rVV10": {"surface_cell_ang": [[3.294, 0.0], [0.0, 3.294]], "bulk_metal": "hcp, with a = 2.594 Å and c = 4.880 Å", "principal_strains_of_the_layers_percent": {"against bcc (100) at the same volume per atom": [7.9, 7.9]}, "clean_slab": {"work_function_eV": 3.91}, "with 1 layer": {"neighbours_beneath_from_the_first_layer_up": ["4 Ta at 2.75 Å and 1 Ta at 3.02 Å, and straight above Ta at a depth of 3.02 Å"], "bader_charges_from_the_first_layer_up_e": [-0.36], "Hirshfeld_moments_from_the_first_layer_up_muB": [0.0], "work_function_eV": 4.6, "atoms_ang": ["Ta 0.000 0.000 2.000", "Ta 1.647 1.647 3.647", "Ta 0.000 0.000 5.259", "Ta 1.647 1.647 6.945", "Ta 0.000 0.000 8.591", "Ta 1.647 1.647 10.234", "Ta 0.000 0.000 11.872", "Ta 1.647 1.647 13.571", "Ta 0.000 0.000 15.189", "Ta 1.647 1.647 16.749", "Zn 3.294 3.294 18.206"]}, "with 2 layers": {"neighbours_beneath_from_the_first_layer_up": ["4 Ta at 2.84 Å and 1 Ta at 3.13 Å, and straight above Ta at a depth of 3.13 Å", "4 Zn at 2.61 Å and 1 Ta at 2.81 Å, and straight above Ta at a depth of 2.81 Å"], "bader_charges_from_the_first_layer_up_e": [-0.28, -0.08], "Hirshfeld_moments_from_the_first_layer_up_muB": [0.0, 0.0], "work_function_eV": 4.3, "atoms_ang": ["Ta 0.000 0.000 2.000", "Ta 1.647 1.647 3.647", "Ta 0.000 0.000 5.257", "Ta 1.647 1.647 6.947", "Ta 0.000 0.000 8.595", "Ta 1.647 1.647 10.240", "Ta 0.000 0.000 11.886", "Ta 1.647 1.647 13.572", "Ta 0.000 0.000 15.200", "Ta 1.647 1.647 16.708", "Zn 3.294 3.294 18.330", "Zn 4.941 4.941 19.515"]}, "with 3 layers": {"neighbours_beneath_from_the_first_layer_up": ["4 Ta at 2.75 Å and 1 Ta at 2.99 Å, and straight above Ta at a depth of 2.99 Å", "4 Zn at 2.75 Å and 1 Ta at 2.93 Å, and straight above Ta at a depth of 2.93 Å", "4 Zn at 2.62 Å and 1 Zn at 2.66 Å, and straight above Zn at a depth of 2.66 Å"], "bader_charges_from_the_first_layer_up_e": [-0.33, -0.08, 0.0], "Hirshfeld_moments_from_the_first_layer_up_muB": [0.0, 0.0, 0.0], "work_function_eV": 3.69, "atoms_ang": ["Ta 0.000 0.000 2.000", "Ta 1.647 1.647 3.647", "Ta 0.000 0.000 5.257", "Ta 1.647 1.647 6.945", "Ta 0.000 0.000 8.594", "Ta 1.647 1.647 10.236", "Ta 0.000 0.000 11.878", "Ta 1.647 1.647 13.571", "Ta 0.000 0.000 15.199", "Ta 1.647 1.647 16.723", "Zn 3.294 3.294 18.192", "Zn 4.941 4.941 19.655", "Zn 6.588 6.588 20.854"]}, "with the buried layer": {"top_atoms_ang": ["Ta 1.647 1.647 13.511", "Ta 0.000 0.000 15.117", "Zn 1.647 1.647 16.553", "Ta 3.294 3.294 17.932"]}}, "run_times": ["r²SCAN+rVV10 relaxation of a bulk metal in the DFT code, 2 runs (1 to 2 atoms): 10 to 12 s each on 8 vCPUs (AMD EPYC).", "r²SCAN+rVV10 relaxation of a clean slab (10 atoms): 170 s on 16 vCPUs (AMD EPYC).", "r²SCAN+rVV10 relaxation of whole layers, with the search for lower states, in the DFT code, 4 runs (11 to 13 atoms): 222 to 779 s each on 8 vCPUs (AMD EPYC).", "r²SCAN+rVV10 relaxation of whole layers from a shifted start, with no symmetry, in the DFT code, 8 runs (11 to 13 atoms): 95 to 272 s each on 8 vCPUs (AMD EPYC).", "PBEsol relaxation of a bulk metal in the DFT code, 2 runs (1 to 2 atoms): 8 s each on 8 vCPUs (AMD EPYC).", "PBEsol relaxation of a clean slab (10 atoms): 13 s on 16 vCPUs (AMD EPYC).", "PBEsol relaxation of whole layers, with the search for lower states, in the DFT code, 4 runs (11 to 13 atoms): 166 to 277 s each on 8 vCPUs (AMD EPYC).", "PBEsol relaxation of whole layers from a shifted start, with no symmetry, in the DFT code, 4 runs (11 to 13 atoms): 89 to 118 s each on 8 vCPUs (AMD EPYC).", "rev-vdW-DF2 relaxation of a bulk metal in the DFT code, 2 runs (1 to 2 atoms): 11 to 12 s each on 8 vCPUs (AMD EPYC).", "rev-vdW-DF2 relaxation of a clean slab (10 atoms): 19 s on 16 vCPUs (AMD EPYC).", "rev-vdW-DF2 relaxation of whole layers, with the search for lower states, in the DFT code, 4 runs (11 to 13 atoms): 167 to 344 s each on 8 vCPUs (AMD EPYC).", "rev-vdW-DF2 relaxation of whole layers from a shifted start, with no symmetry, in the DFT code, 4 runs (11 to 13 atoms): 102 to 168 s each on 8 vCPUs (AMD EPYC, Intel Xeon).", "RPBE relaxation of a bulk metal in the DFT code, 2 runs (1 to 2 atoms): 8 to 9 s each on 8 vCPUs (AMD EPYC).", "RPBE relaxation of a clean slab (10 atoms): 15 s on 16 vCPUs (AMD EPYC).", "RPBE relaxation of whole layers, with the search for lower states, in the DFT code, 4 runs (11 to 13 atoms): 119 to 314 s each on 8 vCPUs (AMD EPYC).", "RPBE relaxation of whole layers from a shifted start, with no symmetry, in the DFT code, 4 runs (11 to 13 atoms): 87 to 333 s each on 8 vCPUs (AMD EPYC, Intel Xeon).", "r²SCAN+rVV10 single point of a clean slab, with the search for lower states, in the DFT code (10 atoms): 134 s on 16 vCPUs (AMD EPYC).", "r²SCAN+rVV10 states of a free atom in the DFT code (1 atoms): 23 s on 8 vCPUs (AMD EPYC).", "PBEsol single point of a clean slab, with the search for lower states, in the DFT code (10 atoms): 64 s on 16 vCPUs (AMD EPYC).", "PBEsol states of a free atom in the DFT code (1 atoms): 11 s on 8 vCPUs (AMD EPYC).", "rev-vdW-DF2 single point of a clean slab, with the search for lower states, in the DFT code (10 atoms): 68 s on 16 vCPUs (AMD EPYC).", "rev-vdW-DF2 states of a free atom in the DFT code (1 atoms): 14 s on 8 vCPUs (AMD EPYC).", "RPBE single point of a clean slab, with the search for lower states, in the DFT code (10 atoms): 77 s on 16 vCPUs (AMD EPYC).", "RPBE states of a free atom in the DFT code (1 atoms): 7 s on 8 vCPUs (AMD EPYC)."]}